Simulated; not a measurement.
{"formula": "Rb2BaP4O12", "space_group": "I-4", "property": "elastic stiffness", "method": {"name": "r²SCAN, from the stresses under strains of about 1% with the atoms relaxed, at 0 K", "program": "dft", "known_error": "In our tests of r²SCAN on semiconductors and insulators without moments, the bulk modulus was typically 6% from the measured one (167 crystals), and the shear modulus 4%, mostly too high (57)."}, "notes": ["The constants are the independent ones, in Voigt's notation, with x along a and y in the plane of a and b.", "The first three moduli are a polycrystal's, as Hill's means of Reuss's and Voigt's bounds, and they give the sound speeds and the Debye temperature. The hydrostatic bulk modulus is a single crystal's, in the limit of zero pressure. The minimum conductivity is Cahill's estimate of what vibrations alone would carry in the same solid fully disordered, at high temperature, and isn't the crystal's.", "An elastically stable crystal can still have unstable vibrations.", "The remaining notes are on the crystal's structure and ground state.", "The gap in r²SCAN is typically 20 to 30% too narrow, by our tests."], "structure": {"cell": {"a": 7.71, "c": 10.694}, "sites": [["Rb", "4e", 0, 0, 0.1735], ["Ba", "2c", 0, 0.5, 0.25], ["P", "8g", 0.1554, 0.2131, 0.5305], ["O", "8g", 0.0494, 0.8088, 0.5604], ["O", "8g", 0.1286, 0.6892, 0.0445], ["O", "8g", 0.189, 0.7578, 0.3463]], "relaxed_in": "r²SCAN", "starting_structure": "a guess, made by putting other elements into another crystal's structure, and relaxing or resizing it with learned potentials"}, "values": {"bulk_modulus_GPa": 23.3, "shear_modulus_GPa": 18.8, "young_modulus_GPa": 44.5, "poisson_ratio": 0.18, "elastically_stable": true, "elastic_constants_GPa": {"C11": 47.0, "C12": 5.8, "C13": 12.8, "C33": 55.0, "C44": 19.3, "C66": 17.2, "C16": -2.8}, "density_g_per_cm3": 3.26, "hydrostatic_bulk_modulus_GPa": 23.1, "bulk_modulus_bounds_GPa": [23.1, 23.5], "shear_modulus_bounds_GPa": [18.6, 19.0], "universal_anisotropy_index": 0.12, "bulk_over_shear_modulus": 1.24, "young_moduli_along_x_y_z_GPa": [43.3, 43.3, 48.8], "linear_compressibilities_along_x_y_z_per_TPa": [16.4, 16.4, 10.6], "longitudinal_sound_speed_km_per_s": 3.85, "transverse_sound_speed_km_per_s": 2.4, "mean_sound_speed_km_per_s": 2.65, "debye_temperature_K": 308, "minimum_lattice_thermal_conductivity_W_per_m_K": 0.74}, "ground_state": {"method": "r²SCAN", "program": "dft", "energy_above_hull_meV_per_atom": 0, "magnetic_order": "none"}, "run_times": {"this_property": ["r²SCAN relaxation in a fixed cell for the elastic constants, 5 runs (19 atoms, 4×4×4 k-mesh): from 10 s (3 steps) to 65 s (7 steps) on 16 vCPUs (Intel Xeon), summing to 3.0 min."]}}